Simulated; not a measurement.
{"material": "P2₁3 CoSi(100) on F-43m GaAs(110)", "family": "metals on semiconductors and insulators", "design": {"substrate": "GaAs", "film": "CoSi", "fit": 1}, "method": "One abrupt interface between two stoichiometric slabs in vacuum, at 0 K, with the film strained to the substrate. Indices are on the axes of each space group's standard setting. Each crystal was relaxed beforehand in r²SCAN+rVV10 in VASP. The learned potential PET-MAD ranked its faces and endings, and with D3 chose the arrangement, and but for magnetic metals and some other magnets set the film's thinning and inner displacements and each slab's far face, which DFT holds as they are. r²SCAN+rVV10 in our DFT code (PAW, 480 eV, dipole correction) relaxed up to 6 Å on each side of the interface, and the same atoms of each slab alone, for up to three pairs of endings. The values are those of the pair with the highest work of separation less the cost of its two cuts, which is the potential's less what the bare slabs gain in DFT. Band edges are those of the unstrained bulk crystals in HSE06, plus any spin–orbit shift from r²SCAN in VASP, lined up by the atoms' potentials in each slab's middle, and followed to the interface along any field there.", "check_against_measurements": {"summary": "The barriers were compared with published measurements on 249 pairs, whatever face was measured and with a pair's two barriers related by its measured gap, and were 0.45 eV off for electrons and 0.53 for holes (root mean square), with the largest misses on wide gaps. Their differences between two substrates under one metal beat predicting none, though for electrons only narrowly without the gaps of over 5 eV, but those between two metals on one substrate didn't: they were 0.44 eV off against 0.38, though 70% of those measured at 0.2 eV or more had the right sign. The works were compared with those of 62 pairs, mostly from liquid drops on ceramics or glass and then raised by 28% (the median by which the solid metals' calculated surface energies exceed their liquids' measured surface tensions), and were 0.76 J/m² too high on average, most of all on nitrides, SiC and diamond, and their differences were worse than predicting none (1.04 against 0.54 J/m²). The dipole is unchecked. Where two metals' barriers were calculated to differ by 0.65 eV or more, the measured difference was typically a third of that, so a ranking of metals is the calculation's, and may not hold in real contacts. The 25 electron barriers that were calculated at 0.6 eV or less, with 1.5 eV or more for holes, were 0.5 eV too low on average. About a fifth of the library was added after this comparison: most of its magnets, ordered alloys and semimetals, every crystal of over 24 atoms, and those with Pr, Nd or a noble gas. Eleven electron barriers with those metals, seven of them Cr's, were then 0.77 eV off, or 0.43 without Cr on BN, which was 2.2 eV too low. Three more were stopped unfinished.", "properties": {"electron barrier": {"bar": "missed, with an error in a change of substrate of 0.63 eV, against a bar of 0.40 and 1.31 for predicting no change", "least_change_taken_as_resolved": "0.65 eV"}, "hole barrier": {"bar": "missed, with an error in a change of substrate of 0.80 eV, against a bar of 0.40 and 1.71 for predicting no change", "least_change_taken_as_resolved": "0.8 eV"}}, "failed": {"a barrier's change between two metals on one substrate": "an error of 0.44 eV, against a bar of 0.40 and 0.38 for predicting no change", "work of separation": "an error in a change of 1.04 J/m², against a bar of 0.45 and 0.54 for predicting no change"}}, "known_limit": "Against measurements of liquid metals on crystals with a gap, this method's works of separation did worse than predicting no change. They are those of ideal, clean faces, and can be many times the measured ones, above all on diamond, SiC and nitrides. Our DFT code often warns that a k-mesh, which is shifted off Γ, lacks the crystal's symmetry. For 107 bulk crystals with that warning, the HSE06 gaps were within 0.1 eV of VASP's. Its effect on the slabs is untested.", "warnings": ["Nothing tests how far the two crystals would react in time, or whether this interface could be grown. Other faces, endings or oxygen contents can give very different values."], "substrate": {"formula": "GaAs", "space_group": "F-43m", "lattice_lengths_A": [5.65, 5.65, 5.65], "face": "(110)", "cells_in_the_ending": 1, "outer_planes_before_relaxing": "GaAs, GaAs at 2.0 Å", "on_the_relaxed_bare_face": "each element's outermost atom lies at a depth of 0.0 Å for As and 0.7 Å for Ga", "hse06_gap_eV": 1.31, "r2scan_rvv10_gap_without_spin_orbit_coupling_eV": 1.02, "spin_orbit_coupling_included": true, "bare_ionisation_energy_eV": 5.17, "bare_electron_affinity_eV": 3.86}, "film": {"formula": "CoSi", "space_group": "P2_13", "lattice_lengths_A": [4.376, 4.376, 4.376], "face": "(100)", "cells_in_the_ending": 1, "outer_planes_before_relaxing": "CoSi, CoSi at 0.9 Å, CoSi at 2.2 Å", "on_the_relaxed_bare_face": "each element's outermost atom lies at a depth of 0.0 Å for Si and 0.0 Å for Co", "note": "The lattice lengths are the unstrained crystal's, and the bare levels the strained film's.", "bare_work_function_eV": 4.54}, "fit": "6 cells of CoSi(100) on 5 of GaAs(110), with [012] along [1-11], in 112.9 Å² and 264 atoms; the film is strained by +2.1% and −3.8% in the plane and +0.9% along its normal", "values": {"electron_barrier_eV": 0.75, "hole_barrier_eV": 0.56, "work_of_separation_J_per_m2": 1.43, "shortest_distance_across_A": 2.28, "interface_dipole_eV": -0.07}, "standard_errors": {}, "definitions": {"electron_barrier_eV": "The substrate's conduction edge less the Fermi level.", "hole_barrier_eV": "The Fermi level less the substrate's valence edge.", "work_of_separation_J_per_m2": "The energy to part the interface into two relaxed slabs, with the film still strained.", "shortest_distance_across_A": "The shortest distance between an atom of the substrate and one of the film.", "interface_dipole_eV": "How far joining raises the film's levels against the substrate's, from where a common vacuum level puts them."}, "search": ["the learned potential PET-MAD, with D3's dispersion, relaxed 32 placings, and has a work of separation of 1.46 J/m² for this one", "GaAs ends, before relaxing and in one cell of its face, in GaAs, GaAs at 2.0 Å", "CoSi ends, before relaxing and in one cell of its face, in CoSi, CoSi at 0.9 Å, CoSi at 2.2 Å", "CoSi is chiral, and the search may have laid it in either hand"], "other_endings": [], "bonding": "shortest distance across 2.28 Å (Co–Ga, the film's atom first); contacts within 1.17 times their covalent radii and 0.7 Å of both atoms' shortest: Co–Ga 3.5 per nm² at 2.28–2.44 Å, Co–As 5.3 per nm² at 2.32–2.73 Å, Si–As 3.5 per nm² at 2.39–2.58 Å, Si–Ga 2.7 per nm² at 2.48–2.52 Å", "structure": {"cell_A": [[-7.99, 5.65, 0.0], [-3.995, -11.299, 0.0], [0.0, 0.0, 50.4]], "symbols": "Ga As Ga As Ga As Ga As Ga As Ga As Ga As Ga As Ga As Ga As Ga As Ga As Ga As Ga As Ga As Ga As Ga As Ga As Ga As Ga As Ga As Ga As Ga As Ga As Ga As Ga As Ga As Ga As Ga As Ga As Ga As Ga As Ga As Ga As Ga As Ga As Ga As Ga As Ga As Ga As Ga As Ga As Ga As Ga As Ga As Ga As Ga As Ga As Ga As Ga As Ga As Ga As Ga As Ga As Ga As Ga As Ga As Ga As Ga As Ga As Co Si Si Co Co Si Si Co Co Si Si Co Co Si Si Co Co Si Si Co Co Si Si Co Co Si Si Co Co Si Si Co Co Si Si Co Co Si Si Co Co Si Si Co Co Si Si Co Co Si Si Co Co Si Si Co Co Si Si Co Co Si Si Co Co Si Si Co Co Si Si Co Co Si Si Co Co Si Si Co Co Si Si Co Co Si Si Co Co Si Si Co Co Si Si Co Co Si Si Co Co Si Si Co Co Si Si Co Co Si Si Co Co Si Si Co Co Si Si Co Co Si Si Co Co Si Si Co Co Si Si Co Co Si Si Co Co Si Si Co Co Si Si Co", "substrate_atoms": 120, "positions_from_the_learned_potential_A": [[-6.0, -3.23, 7.88], [-8.0, -4.42, 7.21], [-7.99, -5.63, 9.36], [-6.0, -1.4, 9.46], [-5.99, -2.84, 11.46], [-7.99, -4.26, 11.43], [-7.99, -5.65, 13.44], [-5.99, -1.41, 13.44], [-5.99, -2.82, 15.44], [-7.99, -4.24, 15.44], [-7.99, -5.65, 17.43], [-5.99, -1.41, 17.43], [-5.99, -2.82, 19.43], [-7.99, -4.24, 19.43], [-7.99, -5.65, 21.43], [-5.99, -1.41, 21.43], [-5.99, -2.82, 23.43], [-7.99, -4.24, 23.43], [-8.01, -5.64, 25.41], [-5.97, -1.42, 25.4], [-5.93, -2.89, 27.34], [-8.02, -4.14, 27.33], [-8.25, -5.35, 29.4], [-5.67, -1.59, 29.33], [-6.0, 2.42, 7.88], [-8.0, 1.23, 7.21], [-7.99, 0.01, 9.36], [-9.99, -7.05, 9.46], [-5.99, 2.81, 11.46], [-7.99, 1.39, 11.43], [-7.99, 0.0, 13.44], [-9.99, -7.06, 13.44], [-5.99, 2.82, 15.44], [-7.99, 1.41, 15.44], [-7.99, 0.0, 17.43], [-5.99, 4.24, 17.43], [-5.99, 2.82, 19.43], [-7.99, 1.41, 19.43], [-7.99, -0.0, 21.43], [-5.99, 4.24, 21.43], [-5.99, 2.82, 23.43], [-7.99, 1.41, 23.43], [-7.97, -0.02, 25.4], [-6.02, 4.25, 25.46], [-6.0, 2.75, 27.4], [-7.96, 1.32, 27.45], [-7.48, -0.04, 29.41], [-5.93, 4.09, 29.49], [-2.0, -3.23, 7.88], [-4.0, -4.42, 7.21], [-4.0, -5.63, 9.36], [-2.0, -1.4, 9.46], [-2.0, -2.84, 11.46], [-4.0, -4.26, 11.43], [-3.99, -5.65, 13.44], [-2.0, -1.41, 13.44], [-2.0, -2.82, 15.44], [-3.99, -4.24, 15.44], [-3.99, -5.65, 17.43], [-2.0, -1.41, 17.43], [-2.0, -2.82, 19.43], [-3.99, -4.24, 19.43], [-3.99, -5.65, 21.43], [-2.0, -1.41, 21.43], [-2.0, -2.82, 23.43], [-3.99, -4.24, 23.43], [-3.99, -5.65, 25.41], [-1.98, -1.45, 25.47], [-1.97, -2.94, 27.44], [-3.97, -4.34, 27.47], [-4.26, -5.7, 29.51], [-2.04, -1.31, 29.29], [-6.0, -8.88, 7.88], [-4.0, 1.23, 7.21], [-4.0, 0.01, 9.36], [-6.0, -7.05, 9.46], [-5.99, -8.49, 11.46], [-4.0, 1.39, 11.43], [-3.99, 0.0, 13.44], [-5.99, -7.06, 13.44], [-5.99, -8.47, 15.44], [-3.99, 1.41, 15.44], [-3.99, 0.0, 17.43], [-5.99, -7.06, 17.43], [-5.99, -8.47, 19.43], [-3.99, 1.41, 19.43], [-3.99, 0.0, 21.43], [-5.99, -7.06, 21.43], [-5.99, -8.47, 23.43], [-3.99, 1.41, 23.43], [-3.97, -0.02, 25.41], [-6.0, -7.03, 25.4], [-6.06, -8.42, 27.39], [-3.99, 1.44, 27.36], [-3.99, 0.14, 29.41], [-6.34, -7.0, 29.35], [-9.99, -3.23, 7.88], [-4.0, -10.07, 7.21], [-4.0, -11.28, 9.36], [-9.99, -1.4, 9.46], [-9.99, -2.84, 11.46], [-4.0, -9.91, 11.43], [0.0, 0.0, 13.44], [-9.99, -1.41, 13.44], [-9.99, -2.82, 15.44], [-3.99, -9.89, 15.44], [0.0, 0.0, 17.43], [-9.99, -1.41, 17.43], [-9.99, -2.82, 19.43], [-3.99, -9.89, 19.43], [0.0, 0.0, 21.43], [-9.99, -1.41, 21.43], [-9.99, -2.82, 23.43], [-3.99, -9.89, 23.43], [-4.01, -11.27, 25.45], [-9.99, -1.39, 25.41], [-10.0, -2.73, 27.44], [-4.01, -9.79, 27.44], [-7.94, 5.58, 29.25], [-9.58, -1.81, 29.79], [-5.2, 0.05, 43.13], [-2.85, 0.28, 43.19], [-4.23, -1.84, 42.49], [-3.81, 2.14, 42.28], [-3.63, -0.16, 41.0], [-5.98, -9.74, 41.03], [-4.62, 1.78, 40.19], [-1.06, -0.3, 40.11], [-5.21, 0.07, 38.85], [-2.87, 0.24, 38.82], [-4.23, -1.87, 37.99], [-3.8, 2.11, 37.94], [-3.65, -0.16, 36.65], [-5.99, -9.75, 36.62], [-4.62, 1.79, 35.79], [-1.06, -0.31, 35.74], [-5.2, 0.1, 34.47], [-2.87, 0.25, 34.4], [-4.26, -1.88, 33.6], [-3.84, 2.1, 33.5], [-3.65, -0.17, 32.27], [-6.0, -9.76, 32.12], [-4.65, 1.72, 31.25], [-1.03, -0.35, 31.41], [-7.2, -5.6, 43.13], [-4.85, -5.37, 43.19], [-6.23, -7.49, 42.49], [-5.81, -3.51, 42.28], [-5.63, -5.81, 41.0], [-3.98, -4.09, 41.03], [-6.62, -3.87, 40.19], [-3.06, -5.95, 40.11], [-7.21, -5.58, 38.85], [-4.87, -5.41, 38.82], [-6.23, -7.52, 37.99], [-5.8, -3.54, 37.94], [-5.65, -5.81, 36.65], [-3.99, -4.1, 36.62], [-6.61, -3.86, 35.8], [-3.06, -5.96, 35.76], [-7.22, -5.58, 34.48], [-4.86, -5.41, 34.44], [-6.25, -7.53, 33.59], [-5.78, -3.55, 33.6], [-5.63, -5.78, 32.34], [-3.99, -4.14, 32.06], [-6.69, -3.87, 31.43], [-3.04, -6.12, 31.38], [-5.2, -9.37, 43.13], [-10.84, -3.48, 43.19], [-0.24, 0.04, 42.49], [-3.81, -7.27, 42.28], [-3.63, -9.58, 41.0], [-9.97, -2.21, 41.03], [-4.62, -7.64, 40.19], [-9.05, -4.07, 40.11], [-5.21, -9.34, 38.85], [-10.86, -3.52, 38.82], [-0.24, 0.01, 37.99], [-3.8, -7.3, 37.94], [-3.65, -9.57, 36.65], [-9.98, -2.22, 36.62], [-4.63, -7.63, 35.8], [-9.05, -4.09, 35.75], [-5.22, -9.35, 34.48], [-10.86, -3.54, 34.45], [-0.26, -0.01, 33.58], [-3.81, -7.32, 33.61], [-3.66, -9.56, 32.34], [-9.98, -2.27, 32.31], [-4.69, -7.71, 31.46], [-9.0, -4.03, 31.31], [-7.2, 3.82, 43.13], [-8.84, -7.25, 43.19], [-6.23, 1.92, 42.49], [-9.81, -5.39, 42.28], [-5.63, 3.6, 41.0], [-7.98, -5.98, 41.03], [-10.61, -5.76, 40.19], [-7.05, -7.84, 40.11], [-7.21, 3.84, 38.85], [-8.86, -7.29, 38.82], [-6.23, 1.9, 37.99], [-9.79, -5.42, 37.94], [-5.65, 3.61, 36.65], [-7.99, -5.98, 36.62], [-10.61, -5.76, 35.79], [-7.07, -7.85, 35.73], [-7.19, 3.83, 34.45], [-8.86, -7.31, 34.36], [-6.22, 1.92, 33.52], [-9.78, -5.43, 33.53], [-5.66, 3.65, 32.04], [-7.97, -5.95, 32.16], [-10.68, -5.7, 31.41], [-6.98, -7.87, 31.42], [-3.21, -3.72, 43.13], [-8.84, 2.17, 43.19], [-2.23, -5.61, 42.49], [-1.82, -1.62, 42.28], [-1.64, -3.93, 41.0], [-7.98, 3.44, 41.03], [-2.62, -1.99, 40.19], [-7.05, 1.58, 40.11], [-3.21, -3.69, 38.85], [-8.86, 2.13, 38.82], [-2.23, -5.64, 37.99], [-1.8, -1.65, 37.94], [-1.65, -3.92, 36.65], [-7.99, 3.43, 36.62], [-2.62, -1.98, 35.79], [-7.04, 1.59, 35.74], [-3.22, -3.69, 34.49], [-8.86, 2.13, 34.44], [-2.27, -5.65, 33.62], [-1.82, -1.68, 33.56], [-1.69, -3.93, 32.35], [-8.02, 3.4, 32.15], [-2.75, -2.11, 31.42], [-7.06, 1.49, 31.39], [-9.2, -1.83, 43.13], [-6.84, -1.6, 43.19], [-8.22, -3.73, 42.49], [-7.81, 0.26, 42.28], [-7.63, -2.05, 41.0], [-5.98, -0.33, 41.03], [-8.61, -0.11, 40.19], [-5.06, -2.19, 40.11], [-9.2, -1.81, 38.85], [-6.87, -1.64, 38.82], [-8.23, -3.75, 37.99], [-7.8, 0.23, 37.94], [-7.65, -2.04, 36.65], [-5.99, -0.33, 36.62], [-8.6, -0.09, 35.8], [-5.04, -2.19, 35.75], [-9.21, -1.81, 34.52], [-6.85, -1.63, 34.46], [-8.22, -3.76, 33.61], [-7.79, 0.24, 33.63], [-7.65, -2.01, 32.41], [-5.99, -0.32, 32.19], [-8.69, -0.1, 31.52], [-5.15, -2.28, 31.46]], "relaxed_positions_A": [[-6.0, -3.23, 7.88], [-8.0, -4.42, 7.21], [-7.99, -5.63, 9.36], [-6.0, -1.4, 9.46], [-5.99, -2.84, 11.46], [-7.99, -4.26, 11.43], [-7.99, -5.65, 13.44], [-5.99, -1.41, 13.44], [-5.99, -2.82, 15.44], [-7.99, -4.24, 15.44], [-7.99, -5.65, 17.43], [-5.99, -1.41, 17.43], [-5.99, -2.82, 19.43], [-7.99, -4.24, 19.43], [-7.99, -5.65, 21.43], [-5.99, -1.41, 21.43], [-5.99, -2.82, 23.43], [-7.99, -4.24, 23.43], [-8.01, -5.64, 25.41], [-5.98, -1.43, 25.4], [-5.92, -2.88, 27.36], [-8.02, -4.14, 27.32], [-8.26, -5.34, 29.41], [-5.65, -1.56, 29.33], [-6.0, 2.42, 7.88], [-8.0, 1.23, 7.21], [-7.99, 0.01, 9.36], [-9.99, -7.05, 9.46], [-5.99, 2.81, 11.46], [-7.99, 1.39, 11.43], [-7.99, 0.0, 13.44], [-9.99, -7.06, 13.44], [-5.99, 2.82, 15.44], [-7.99, 1.41, 15.44], [-7.99, 0.0, 17.43], [-5.99, 4.24, 17.43], [-5.99, 2.82, 19.43], [-7.99, 1.41, 19.43], [-7.99, 0.0, 21.43], [-5.99, 4.24, 21.43], [-5.99, 2.82, 23.43], [-7.99, 1.41, 23.43], [-7.98, -0.02, 25.4], [-6.02, 4.26, 25.45], [-6.03, 2.77, 27.38], [-7.98, 1.32, 27.43], [-7.4, 0.07, 29.44], [-5.9, 4.1, 29.5], [-2.0, -3.23, 7.88], [-4.0, -4.42, 7.21], [-4.0, -5.63, 9.36], [-2.0, -1.4, 9.46], [-2.0, -2.84, 11.46], [-4.0, -4.26, 11.43], [-3.99, -5.65, 13.44], [-2.0, -1.41, 13.44], [-2.0, -2.82, 15.44], [-3.99, -4.24, 15.44], [-3.99, -5.65, 17.43], [-2.0, -1.41, 17.43], [-2.0, -2.82, 19.43], [-3.99, -4.24, 19.43], [-3.99, -5.65, 21.43], [-2.0, -1.41, 21.43], [-2.0, -2.82, 23.43], [-3.99, -4.24, 23.43], [-3.99, -5.65, 25.4], [-1.98, -1.45, 25.46], [-1.97, -2.92, 27.44], [-3.96, -4.34, 27.45], [-4.22, -5.71, 29.49], [-2.08, -1.29, 29.31], [-6.0, -8.88, 7.88], [-4.0, 1.23, 7.21], [-4.0, 0.01, 9.36], [-6.0, -7.05, 9.46], [-5.99, -8.49, 11.46], [-4.0, 1.39, 11.43], [-3.99, 0.0, 13.44], [-5.99, -7.06, 13.44], [-5.99, -8.47, 15.44], [-3.99, 1.41, 15.44], [-3.99, 0.0, 17.43], [-5.99, -7.06, 17.43], [-5.99, -8.47, 19.43], [-3.99, 1.41, 19.43], [-3.99, 0.0, 21.43], [-5.99, -7.06, 21.43], [-5.99, -8.47, 23.43], [-3.99, 1.41, 23.43], [-3.98, -0.05, 25.38], [-5.99, -7.03, 25.39], [-6.06, -8.41, 27.39], [-4.0, 1.47, 27.26], [-4.0, 0.22, 29.32], [-6.32, -6.99, 29.34], [-9.99, -3.23, 7.88], [-4.0, -10.07, 7.21], [-4.0, -11.28, 9.36], [-9.99, -1.4, 9.46], [-9.99, -2.84, 11.46], [-4.0, -9.91, 11.43], [0.0, 0.0, 13.44], [-9.99, -1.41, 13.44], [-9.99, -2.82, 15.44], [-3.99, -9.89, 15.44], [0.0, 0.0, 17.43], [-9.99, -1.41, 17.43], [-9.99, -2.82, 19.43], [-3.99, -9.89, 19.43], [0.0, 0.0, 21.43], [-9.99, -1.41, 21.43], [-9.99, -2.82, 23.43], [-3.99, -9.89, 23.43], [-4.01, -11.26, 25.46], [-9.99, -1.39, 25.41], [-9.99, -2.71, 27.46], [-4.01, -9.79, 27.46], [-7.96, 5.58, 29.29], [-9.54, -1.84, 29.84], [-5.2, 0.04, 43.2], [-2.84, 0.27, 43.26], [-4.22, -1.86, 42.56], [-3.81, 2.13, 42.35], [-3.63, -0.17, 41.07], [-5.97, -9.75, 41.1], [-4.61, 1.77, 40.26], [-1.05, -0.32, 40.18], [-5.2, 0.06, 38.92], [-2.86, 0.23, 38.89], [-4.22, -1.88, 38.06], [-3.79, 2.1, 38.01], [-3.64, -0.17, 36.72], [-5.98, -9.76, 36.69], [-4.61, 1.78, 35.85], [-1.05, -0.32, 35.79], [-5.2, 0.11, 34.51], [-2.86, 0.25, 34.46], [-4.26, -1.9, 33.65], [-3.86, 2.11, 33.49], [-3.65, -0.2, 32.36], [-5.99, -9.8, 32.19], [-4.68, 1.65, 31.26], [-1.05, -0.39, 31.44], [-7.19, -5.61, 43.2], [-4.84, -5.38, 43.26], [-6.22, -7.51, 42.56], [-5.8, -3.52, 42.35], [-5.63, -5.82, 41.07], [-3.97, -4.1, 41.1], [-6.61, -3.88, 40.26], [-3.05, -5.96, 40.18], [-7.2, -5.59, 38.92], [-4.86, -5.42, 38.89], [-6.22, -7.53, 38.06], [-5.79, -3.55, 38.01], [-5.64, -5.82, 36.72], [-3.98, -4.11, 36.69], [-6.61, -3.88, 35.86], [-3.05, -5.98, 35.82], [-7.2, -5.59, 34.51], [-4.85, -5.41, 34.5], [-6.25, -7.55, 33.64], [-5.79, -3.55, 33.63], [-5.63, -5.8, 32.38], [-3.99, -4.15, 32.07], [-6.68, -3.89, 31.49], [-3.08, -6.15, 31.42], [-5.2, -9.38, 43.2], [-10.83, -3.49, 43.26], [-0.23, 0.03, 42.56], [-3.81, -7.28, 42.35], [-3.63, -9.59, 41.07], [-9.97, -2.22, 41.1], [-4.61, -7.65, 40.26], [-9.04, -4.08, 40.18], [-5.2, -9.35, 38.92], [-10.85, -3.53, 38.89], [-0.23, 0.0, 38.06], [-3.79, -7.32, 38.01], [-3.64, -9.59, 36.72], [-9.98, -2.23, 36.69], [-4.62, -7.64, 35.87], [-9.04, -4.1, 35.8], [-5.21, -9.36, 34.52], [-10.86, -3.55, 34.5], [-0.26, -0.02, 33.63], [-3.82, -7.33, 33.63], [-3.68, -9.58, 32.36], [-9.98, -2.29, 32.33], [-4.7, -7.73, 31.51], [-8.98, -4.05, 31.34], [-7.19, 3.8, 43.2], [-8.83, -7.26, 43.26], [-6.22, 1.91, 42.56], [-9.8, -5.4, 42.35], [-5.63, 3.59, 41.07], [-7.97, -5.99, 41.1], [-10.6, -5.77, 40.26], [-7.05, -7.85, 40.18], [-7.2, 3.83, 38.92], [-8.86, -7.3, 38.89], [-6.22, 1.88, 38.06], [-9.79, -5.43, 38.01], [-5.64, 3.6, 36.72], [-7.98, -5.99, 36.69], [-10.6, -5.77, 35.85], [-7.06, -7.87, 35.78], [-7.19, 3.82, 34.5], [-8.86, -7.32, 34.41], [-6.24, 1.92, 33.57], [-9.78, -5.44, 33.56], [-5.65, 3.62, 32.01], [-7.97, -5.99, 32.19], [-10.67, -5.7, 31.45], [-6.97, -7.89, 31.41], [-3.2, -3.73, 43.2], [-8.83, 2.15, 43.26], [-2.23, -5.62, 42.56], [-1.81, -1.64, 42.35], [-1.63, -3.94, 41.07], [-7.97, 3.43, 41.1], [-2.61, -2.0, 40.26], [-7.05, 1.57, 40.18], [-3.2, -3.7, 38.92], [-8.86, 2.12, 38.89], [-2.23, -5.65, 38.06], [-1.8, -1.67, 38.01], [-1.65, -3.94, 36.72], [-7.98, 3.42, 36.69], [-2.61, -1.99, 35.86], [-7.02, 1.57, 35.79], [-3.21, -3.69, 34.53], [-8.86, 2.13, 34.49], [-2.27, -5.66, 33.67], [-1.82, -1.69, 33.59], [-1.7, -3.95, 32.37], [-8.01, 3.37, 32.21], [-2.78, -2.11, 31.44], [-7.1, 1.46, 31.43], [-9.19, -1.84, 43.2], [-6.84, -1.61, 43.26], [-8.22, -3.74, 42.56], [-7.8, 0.25, 42.35], [-7.62, -2.06, 41.07], [-5.97, -0.34, 41.1], [-8.61, -0.12, 40.26], [-5.05, -2.2, 40.18], [-9.2, -1.82, 38.92], [-6.86, -1.65, 38.89], [-8.22, -3.77, 38.06], [-7.79, 0.22, 38.01], [-7.64, -2.05, 36.72], [-5.98, -0.34, 36.69], [-8.6, -0.1, 35.87], [-5.03, -2.2, 35.8], [-9.2, -1.82, 34.55], [-6.85, -1.63, 34.52], [-8.22, -3.78, 33.66], [-7.81, 0.23, 33.66], [-7.66, -2.02, 32.46], [-5.99, -0.33, 32.24], [-8.71, -0.13, 31.54], [-5.17, -2.29, 31.49]], "largest_force_eV_per_A": 0.036}, "run_times": ["structure search with the learned potential PET-MAD and D3 (264 atoms): 459 s on 16 vCPUs (AMD EPYC).", "r²SCAN+rVV10 potentials and edges of a bulk crystal in our DFT code (2 atoms): 9 s on 16 vCPUs (Intel Xeon).", "HSE06 band edges of a bulk crystal in our DFT code (2 atoms): 11 s on 16 vCPUs (Intel Xeon).", "r²SCAN+rVV10 relaxation of a slab in our DFT code, 3 runs (120 to 264 atoms): 112 to 1,857 s each on 16 vCPUs (AMD EPYC).", "r²SCAN+rVV10 single point of a slab in our DFT code (264 atoms): 1,143 s on 60 vCPUs (Intel Xeon).", "r²SCAN+rVV10 single point of a slab in our DFT code, 2 runs (120 to 144 atoms): 123 to 231 s each on 16 vCPUs (AMD EPYC)."]}